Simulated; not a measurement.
{"material": "amorphous As₁₇Si₉Se₃₉.₂Te₃₄.₈", "family": "chalcogenide glasses", "design": {"Ge": 0, "As": 17, "Sb": 0, "Si": 9, "Ga": 0, "chalcogens": {"Se": 53, "Te": 47}}, "nominal_atomic_percent": {"As": 17, "Si": 9, "Se": 39.22, "Te": 34.78}, "method": "One small cell of this glass, which a learned potential quenched from the melt. r²SCAN-D3 in the DFT code relaxed the atoms without spin, in a cell whose volume the potential had set, and HSE06 was run on the result. A gap lies between a cell's highest filled and lowest empty levels at Γ. The gap without tail states leaves about four orbitals per hundred atoms out of each band. The formation energy is from the elements' crystals, with no correction. The quench is many orders of magnitude faster than any real melt's, and the glass has no hydrogen or pores, so a deposited film may be denser or lighter. This composition may crystallise or unmix when it is really melted. In tests r²SCAN-D3 lowered the potential's resting cells by 20 to 75 meV/atom, so the potential's structures are approximate.", "check_against_measurements": "None of these values has been checked against measurements.", "atoms_in_the_cell": {"As": 14, "Se": 32, "Si": 7, "Te": 28}, "shows_crystalline_order": false, "formation_energy_ev_per_atom": -0.059, "r2scan_gap_ev": 0.751, "r2scan_gap_without_tail_states_ev": 1.316, "hse06_gap_ev": 1.169, "hse06_gap_without_tail_states_ev": 1.734, "relaxation": {"converged": true, "steps": 37, "energy_change_ev": -3.566, "largest_force_left_ev_per_angstrom": 0.046}, "structure_from_the_learned_potential": {"cubic_cell_side_angstrom": 13.896, "positions_angstrom": {"As": [[3.639, 12.245, 9.083], [9.936, 7.869, 4.96], [11.184, 5.554, 7.583], [9.823, 5.171, 12.944], [7.022, 9.189, 6.504], [4.791, 4.772, 10.299], [9.241, 2.398, 8.832], [3.729, 7.034, 10.124], [13.317, 10.523, 3.257], [10.151, 1.899, 11.102], [6.723, 0.081, 10.358], [13.315, 0.348, 1.907], [12.341, 10.598, 0.955], [4.645, 8.346, 3.685]], "Se": [[9.183, 6.809, 7.0], [11.21, 2.676, 3.738], [13.886, 4.724, 2.609], [5.144, 6.58, 5.304], [12.457, 7.178, 8.933], [4.188, 7.706, 12.363], [11.216, 1.928, 7.456], [4.598, 4.289, 7.941], [4.875, 6.807, 1.777], [5.186, 10.713, 5.922], [7.98, 2.835, 5.788], [9.638, 13.606, 4.766], [2.248, 8.303, 3.922], [2.462, 11.363, 11.042], [13.437, 12.851, 3.888], [5.939, 11.787, 9.606], [8.089, 1.687, 1.944], [1.619, 6.036, 10.838], [8.098, 5.35, 3.105], [12.324, 5.645, 5.429], [0.347, 3.868, 8.14], [1.091, 0.505, 7.23], [1.669, 6.887, 6.996], [6.944, 7.892, 9.613], [7.949, 9.109, 4.282], [4.874, 0.751, 6.059], [5.211, 3.356, 3.415], [11.057, 13.681, 1.171], [11.102, 5.533, 1.132], [8.314, 0.202, 8.556], [10.347, 9.287, 1.647], [10.183, 7.492, 12.22]], "Si": [[7.484, 3.203, 3.561], [10.026, 1.84, 5.52], [0.5, 5.06, 6.197], [11.245, 7.648, 0.335], [0.559, 6.053, 8.826], [5.838, 5.547, 3.4], [10.032, 0.919, 2.859]], "Te": [[1.782, 1.563, 10.684], [13.557, 0.866, 12.294], [1.215, 4.711, 0.371], [13.617, 8.415, 0.132], [1.692, 3.87, 4.338], [4.451, 13.652, 2.169], [1.954, 10.438, 2.531], [0.872, 9.748, 9.837], [8.858, 10.845, 7.49], [11.983, 12.957, 9.527], [13.383, 12.376, 7.218], [8.378, 13.176, 12.335], [7.829, 2.736, 11.997], [6.363, 10.448, 0.947], [4.522, 12.16, 13.706], [11.085, 9.944, 6.204], [6.406, 12.008, 3.261], [3.366, 10.031, 7.641], [4.411, 1.76, 8.365], [2.608, 2.367, 0.93], [9.108, 10.645, 11.665], [3.886, 1.88, 12.433], [7.359, 5.375, 10.418], [2.599, 13.853, 5.196], [6.441, 8.997, 11.894], [0.779, 12.832, 0.1], [11.644, 4.028, 11.413], [12.181, 10.604, 10.903]]}}, "structure_relaxed_by_dft": {"cubic_cell_side_angstrom": 13.896, "positions_angstrom": {"As": [[3.687, 11.961, 9.204], [10.358, 8.062, 5.114], [11.261, 5.451, 7.631], [10.391, 4.214, 13.547], [7.545, 9.514, 6.726], [4.61, 4.304, 9.778], [8.962, 2.387, 9.046], [3.405, 6.426, 10.43], [13.455, 9.988, 2.724], [10.164, 1.638, 11.052], [6.416, 0.08, 10.58], [13.271, 13.864, 2.127], [12.066, 10.412, 0.714], [4.862, 8.751, 3.667]], "Se": [[9.364, 6.718, 6.9], [11.134, 2.712, 3.787], [0.694, 5.042, 3.092], [5.348, 6.956, 5.22], [12.148, 6.96, 9.397], [4.62, 6.04, 12.486], [10.904, 1.849, 7.328], [4.066, 3.742, 7.444], [5.92, 7.546, 1.828], [5.994, 11.312, 6.233], [7.71, 2.587, 5.576], [9.579, 13.542, 4.378], [2.51, 8.252, 3.347], [2.552, 10.508, 10.764], [12.869, 12.093, 3.748], [5.84, 11.627, 10.206], [8.13, 1.996, 1.717], [1.287, 5.717, 11.385], [8.526, 5.456, 3.305], [12.616, 5.847, 5.633], [0.087, 3.839, 8.404], [0.278, 0.905, 6.061], [1.649, 6.91, 7.796], [6.118, 7.993, 9.555], [8.389, 9.266, 4.481], [4.111, 0.373, 5.472], [5.402, 3.893, 3.035], [11.091, 0.104, 0.916], [11.99, 5.259, 1.16], [7.888, 0.254, 8.656], [10.355, 8.756, 1.662], [9.614, 6.342, 12.78]], "Si": [[7.58, 3.38, 3.443], [9.825, 1.698, 5.392], [0.66, 5.167, 6.641], [11.229, 7.213, 0.279], [0.268, 5.925, 9.368], [6.303, 5.958, 3.395], [10.007, 1.086, 2.638]], "Te": [[1.827, 1.474, 10.874], [13.542, 1.215, 12.437], [2.547, 5.918, 1.585], [13.161, 8.504, 13.192], [2.204, 4.141, 5.017], [4.645, 0.19, 2.17], [1.978, 10.449, 1.811], [0.458, 9.771, 9.477], [9.429, 11.189, 7.549], [11.742, 13.139, 8.928], [0.528, 13.796, 8.4], [8.173, 13.477, 12.522], [7.915, 2.823, 11.78], [5.791, 10.704, 0.448], [4.354, 13.389, 13.387], [11.631, 9.866, 6.542], [6.717, 12.273, 2.511], [3.885, 10.289, 7.163], [3.9, 1.16, 7.837], [1.944, 3.125, 1.002], [8.199, 10.775, 12.802], [3.761, 2.283, 13.005], [6.831, 5.605, 9.169], [1.73, 13.297, 4.652], [6.089, 8.148, 12.138], [0.482, 12.538, 0.179], [11.993, 3.579, 11.433], [12.382, 11.127, 10.763]]}}, "run_times": ["a learned potential's quench at 0.5 K/ps in LAMMPS, 4 melts to a run, 4 runs (400 atoms): 4,495 to 5,050 s each on 4 vCPUs (AMD EPYC, Intel Xeon).", "a learned potential's quench of 6 small cells in LAMMPS (81 atoms): 195 s on 4 vCPUs (AMD EPYC).", "r²SCAN-D3 relaxation, 6 runs (80 to 83 atoms): 168 to 398 s each on 16 vCPUs (AMD EPYC).", "r²SCAN-D3 single point, 6 runs (80 to 83 atoms): 10 to 13 s each on 16 vCPUs (AMD EPYC).", "HSE06 single point, 6 runs (80 to 83 atoms): 26 to 148 s each on 16 vCPUs (AMD EPYC, Intel Xeon)."]}